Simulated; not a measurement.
{"property": "nucleation of a metal on a surface: a small cluster, flat against heaped", "metal": "In", "atoms": 6, "substrate": "α-cristobalite SiO₂(101) with 4.9 F per nm²", "series": ["In clusters on α-cristobalite SiO₂(101) with 4.9 F per nm², by the number of atoms", "Clusters of 6 atoms on α-cristobalite SiO₂(101) with 4.9 F per nm², by the metal", "Clusters of 6 In atoms, by the substrate"], "slab": "The slab was cut from the bulk crystal, with two sheets of tetrahedra. Its lowest layers are held at the bulk's places, and their cut bonds are capped with H. Its top was annealed with the learned potential PET-MAD-S 1.6, and r²SCAN+rVV10 then chose among several forms. Its cell has 104 atoms.", "method": "Plane-wave PAW DFT, with a dipole correction, a 2×2 k-mesh and 0.03 eV of Gaussian smearing, from which the energies are extrapolated to none. r²SCAN+rVV10 (cutoff 570 eV) chose the structures. PBEsol (510 eV) and rev-vdW-DF2 (510 eV) relaxed those again wherever they give a value, with no wider search. All are on r²SCAN+rVV10's lattice. HSE06+D3(BJ) (510 eV) gives single points on r²SCAN+rVV10's structures. In the DFT code each final energy had a search for lower electronic states with collinear spins, which doesn't try every magnetic order. There is no spin–orbit, zero-point or thermal term, and no vibrations were calculated. The free atom is in each method's lowest state, which needn't be the real atom's.", "search": "The learned potentials PET-MAD-S v1.6.0 and PET-OMat-S v1.0.0 (with D3) and a third one relaxed 490 random, grown and altered starts, and any that split or came within 4.3 Å of its periodic image was dropped. r²SCAN+rVV10 at 450 eV on a 1×1 k-mesh shifted off Γ began to relax 21 of their low structures, and went on with 8, of which 4 had the full settings. A potential also chose some of the relaxations' steps, but every structure here ends on DFT's own forces (at most 0.06 eV/Å, or 0.08 in the other relaxed methods).", "definitions": "A cluster is heaped if an atom sits on top of others, or stands over 1.2 Å above one and clearly further from the slab, so an upright one counts. Any other is called flat, and can be tilted, puckered or even three-dimensional. Either may be a saddle. One under which a bond of the slab has parted counts apart, as reacted. Reactions, alloying and defects weren't searched for. But for their difference, the energies are of the lower of flat and heaped, and a positive binding is a gain.", "known_errors": "This method missed our own marks against measurements. In r²SCAN+rVV10, dimers' binding on metals had a median error of 47% (0.09 eV; always guessing the measured median gives 34%), too strong in 6 of 14, with the right sign in 10 of 11 changes over 0.1 eV. Lone atoms' binding, nearly all on metals, had a median error of 26% (0.53 eV; always guessing the measured median gives 15%), too strong in 21 of 26, with the right sign in 48 of 62 changes over 0.1 eV. Whether the flat cluster of six is the lower gave the observed wetting in 50 of 59 pairs, and wrongly said 'wets' in 9 and 'does not wet' in 0, while guessing that metals alone are wetted gets 50. No nitride, silica or passivated face was among these. A search of twice the effort from another seed, on 25 random pairs of this sort, ended over 0.1 eV lower for 8 of 129 structures and as much higher for 1 (by at most 1.2 eV, or 11% of that one's binding against free atoms). It found 6 forms that the first hadn't, and missed 3. With a denser mesh (and a metal one layer thicker) or a wider sheet, the binding per atom of 12 clusters of four against free atoms moved by at most 0.09 eV (2%). Heaped less flat moved by at most 0.11 eV (10% of its mean size), but for one case whose new search missed the lowest heap, by 2.0 eV.", "doubts": ["Some of these results are doubtful; see the notes after them."], "note": "Its flat form's atoms differ in height by 1.2 Å, so that form isn't a level layer.", "energies_eV": {"heaped less flat, for the whole cluster (positive if flat is lower)": {"r²SCAN+rVV10": -0.41, "PBEsol": -0.35, "rev-vdW-DF2": -0.27, "HSE06+D3(BJ)": -0.25}, "binding per atom, against lone adatoms": {"r²SCAN+rVV10": 1.39, "PBEsol": 1.57, "rev-vdW-DF2": 1.31, "HSE06+D3(BJ)": 1.22}, "binding of the last atom, against a lone adatom": {"r²SCAN+rVV10": 2.26, "PBEsol": 2.49, "rev-vdW-DF2": 2.11}, "binding per atom, against free atoms": {"r²SCAN+rVV10": 1.68, "PBEsol": 1.74, "rev-vdW-DF2": 1.58, "HSE06+D3(BJ)": 1.63}, "binding against two clusters, of 4 and 2 atoms": {"r²SCAN+rVV10": 2.75, "PBEsol": 3.08, "rev-vdW-DF2": 2.54, "HSE06+D3(BJ)": 2.24}, "binding against two clusters, of 3 and 3 atoms": {"r²SCAN+rVV10": 3.0, "PBEsol": 3.47, "rev-vdW-DF2": 2.94}}, "agreement_on_the_sign": {"heaped less flat, for the whole cluster (positive if flat is lower)": "all 4 methods agree", "binding per atom, against lone adatoms": "all 4 methods agree"}, "structures_in_r²SCAN+rVV10": {"surface_cell_ang": [[12.86, 0.0], [-2.05, 12.69]], "flat": {"shape": "three-dimensional", "raised_atoms": 0, "distances_between_neighbours_ang": [2.83, 2.83, 2.83, 2.84, 2.85, 2.92, 2.94], "each_atom's_nearest_in_the_slab_ang": ["O 3.65", "O 3.66", "F 3.50", "F 3.24", "F 3.16", "F 3.46"], "heights_over_the_clean_slab's_highest_atom_but_H_ang": [2.0, 1.83, 2.58, 2.42, 3.04, 2.84], "largest_move_of_a_slab_atom_but_H_ang": 0.18, "bader_charge_e": 0.21, "atoms'_Hirshfeld_moments_muB": [0.0, 0.0, 0.0, 0.0, 0.0, 0.0], "moment_of_the_cell_muB": 0.0, "highest_filled_and_lowest_empty_level_on_the_mesh_from_the_vacuum_eV": [-4.26, -3.44], "binding_within_the_cluster_lifted_off_and_frozen_eV": 9.06, "binding_of_that_frozen_cluster_to_the_slab_eV": 0.63, "distance_to_its_periodic_image_ang": 7.1, "atoms_from_its_middle_ang": ["In 1.22 -0.81 -0.45", "In -1.19 0.68 -0.62", "In 2.71 1.54 0.13", "In 0.21 3.07 -0.03", "In -0.24 -3.01 0.59", "In -2.71 -1.48 0.39"], "nearest_slab_atoms_ang": ["F -0.62 -3.67 -2.48", "F 1.27 2.28 -2.98", "F -4.37 -0.47 -2.47", "F 4.78 2.71 -2.46", "O 0.88 -2.09 -3.86"]}, "heaped": {"shape": "three-dimensional", "raised_atoms": 2, "distances_between_neighbours_ang": [2.86, 2.88, 2.89, 2.94, 2.94, 2.94, 2.95, 3.13, 3.14], "each_atom's_nearest_in_the_slab_ang": ["F 5.42", "F 3.55", "O 3.67", "F 3.59", "F 3.45", "F 5.52"], "heights_over_the_clean_slab's_highest_atom_but_H_ang": [4.29, 2.26, 1.56, 2.02, 2.78, 4.78], "largest_move_of_a_slab_atom_but_H_ang": 0.11, "bader_charge_e": 0.15, "atoms'_Hirshfeld_moments_muB": [0.1, 0.2, -0.2, -0.2, 0.2, 0.1], "moment_of_the_cell_muB": 0.0, "highest_filled_and_lowest_empty_level_on_the_mesh_from_the_vacuum_eV": [-4.48, -3.76], "binding_within_the_cluster_lifted_off_and_frozen_eV": 9.62, "binding_of_that_frozen_cluster_to_the_slab_eV": 0.48, "distance_to_its_periodic_image_ang": 9.4, "atoms_from_its_middle_ang": ["In -1.74 -0.21 1.34", "In -1.16 1.84 -0.69", "In -1.33 -1.21 -1.39", "In 1.48 -1.47 -0.93", "In 1.66 1.57 -0.17", "In 1.10 -0.51 1.83"], "nearest_slab_atoms_ang": ["F 0.86 0.98 -3.48", "O -3.20 -0.15 -4.36", "F -4.70 -1.68 -2.95", "F 4.41 1.48 -2.95"]}}, "states_in_HSE06+D3(BJ)": {"flat": {"moment_of_the_cell_muB": 0.0, "highest_filled_and_lowest_empty_level_on_the_mesh_from_the_vacuum_eV": [-4.22, -3.28]}, "heaped": {"moment_of_the_cell_muB": 2.0, "highest_filled_and_lowest_empty_level_on_the_mesh_from_the_vacuum_eV": [-4.37, -3.66]}, "clean slab": {"band_edges_from_the_vacuum_on_a_2x2_mesh_through_Gamma_eV": [-10.29, -2.06]}, "D3's_part_of_heaped_less_flat_which_can_jump_with_coordination_eV": 0.21}, "lone_adatom": {"binding_against_the_free_atom_eV": {"r²SCAN+rVV10": 0.29, "PBEsol": 0.17, "rev-vdW-DF2": 0.27, "HSE06+D3(BJ)": 0.41}, "in_r²SCAN+rVV10": {"each_atom's_nearest_in_the_slab_ang": ["O 3.19, F 3.39, F 3.42"], "heights_over_the_clean_slab's_highest_atom_but_H_ang": [1.31], "largest_move_of_a_slab_atom_but_H_ang": 0.06, "bader_charge_e": 0.1, "atoms'_Hirshfeld_moments_muB": [0.8], "moment_of_the_cell_muB": 1.0, "highest_filled_and_lowest_empty_level_on_the_mesh_from_the_vacuum_eV": [-3.29, -2.6]}}, "free_atom's_unpaired_electrons": {"r²SCAN+rVV10": 1.0, "PBEsol": 1.0, "rev-vdW-DF2": 1.0, "HSE06+D3(BJ)": 1.0}, "clean_slab_in_r²SCAN+rVV10": {"band_edges_from_the_vacuum_on_a_2x2_mesh_through_Gamma_eV": [-9.39, -2.32]}, "other_runs": "Those of the lone adatom, the clean slab and the other references are in this pair's record of two atoms, and each smaller cluster's in its own.", "notes_on_the_results": {"doubts": ["With 3 In a reacted structure lies lower in r²SCAN+rVV10, so the intact ones that the energies use are only metastable.", "The program questioned the state or energy of the heaped cluster in PBEsol (unconfirmed_state)."]}, "run_times": ["relaxations with a learned potential, and not DFT, 5 runs (110 atoms): 1 to 22 s each on one shared H100.", "search for a cluster's structures on the learned potential PET-MAD-S v1.6.0 (110 atoms): 812 s on 8 vCPUs (AMD EPYC).", "search for a cluster's structures on the learned potential PET-OMat-S v1.0.0 (110 atoms): 573 s on 8 vCPUs (Intel Xeon).", "r²SCAN+rVV10 points of a first look at a cluster, in the DFT code, 9 runs (110 atoms): 140 to 687 s each on 8 vCPUs (AMD EPYC, AMD EPYC 9755, Intel Xeon).", "r²SCAN+rVV10 points of a first look at a cluster (first steps chosen on PET-MAD-S v1.6.0, corrected to them), in the DFT code, 6 runs (110 atoms): 192 to 428 s each on 8 vCPUs (AMD EPYC, AMD EPYC 9755, Intel Xeon).", "r²SCAN+rVV10 points of a first look at a cluster (first steps chosen on PET-OMat-S v1.0.0, corrected to them), in the DFT code, 6 runs (110 atoms): 184 to 1,207 s each on 8 vCPUs (AMD EPYC, AMD EPYC 9755, Intel Xeon).", "r²SCAN+rVV10 points that relax a cluster, in the DFT code, 6 runs (110 atoms): 97 to 874 s each on 8 vCPUs (AMD EPYC, Intel Xeon).", "r²SCAN+rVV10 points that relax a cluster (first steps chosen on PET-MAD-S v1.6.0, corrected to them), in the DFT code, 2 runs (110 atoms): 193 to 1,098 s each on 8 vCPUs (AMD EPYC 9755, Intel Xeon).", "r²SCAN+rVV10 points that relax a cluster, with the search for lower states, in the DFT code, 4 runs (110 atoms): 219 to 961 s each on 16 vCPUs (AMD EPYC, Intel Xeon 6975P-C, Intel Xeon Platinum 8488C).", "PBEsol points that relax a cluster, with the search for lower states, in the DFT code, 2 runs (110 atoms): 111 to 302 s each on 16 vCPUs (AMD EPYC, Intel Xeon 6975P-C).", "rev-vdW-DF2 points that relax a cluster, with the search for lower states, in the DFT code, 2 runs (110 atoms): 426 to 464 s each on 16 vCPUs (AMD EPYC, Intel Xeon).", "HSE06+D3(BJ) single point of a cluster on its slab, with the search for lower states, in the DFT code, 2 runs (110 atoms): 858 to 2,267 s each on 32 vCPUs (AMD EPYC).", "r²SCAN+rVV10 single points of a cluster lifted off its slab, with the search for lower states, in the DFT code, 2 runs (6 atoms): 209 to 296 s each on 8 vCPUs (AMD EPYC)."]}